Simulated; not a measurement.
{"material": "Immm RbO(011) on Fm-3m Mg₂Ge(110)", "family": "junctions of semiconductors and insulators", "design": {"substrate": "Mg2Ge", "film": "RbO", "fit": 1}, "method": "One abrupt interface between two stoichiometric slabs in vacuum, at 0 K, with the film strained to the substrate. Indices are on the axes of each space group's standard setting. Each crystal was relaxed beforehand in r²SCAN+rVV10 in VASP. The learned potential PET-MAD ranked its faces and endings, and with D3 chose the arrangement, and but for magnetic metals and some other magnets set the film's thinning and inner displacements and each slab's far face, which DFT holds as they are. r²SCAN+rVV10 in our DFT code (PAW, 480 eV, dipole correction) relaxed up to 6 Å on each side of the interface, and the same atoms of each slab alone, for up to three pairs of endings. The values are those of the pair with the highest work of separation less the cost of its two cuts, which is the potential's less what the bare slabs gain in DFT. Band edges are those of the unstrained bulk crystals in HSE06, plus any spin–orbit shift from r²SCAN in VASP, lined up by the atoms' potentials in each slab's middle, and followed to the interface along any field there.", "check_against_measurements": {"summary": "The valence offsets were compared with published measurements on 103 pairs, whatever face was measured, and the conduction offsets on 40, many of them derived from measured gaps. They were 0.91 and 0.93 eV off (root mean square). Half of the valence offsets were within 0.38 eV, but 19 missed by over 1 eV, and the worst by 3.9 eV. Sorted afterwards, those with a face that is said to be made neutral by a partly filled plane, or with a warning of a field, did no better than predicting no change, and those with a gap of over 6 eV were about 1.2 eV off. The work and the dipole are unchecked. About a fifth of the library was added after this comparison: most of its magnets, ordered alloys and semimetals, every crystal of over 24 atoms, and those with Pr, Nd or a noble gas.", "properties": {"valence offset": {"bar": "missed, with a mean error in a change of 0.92 eV, against a bar of 0.35 and 1.76 for predicting no change", "least_change_taken_as_resolved": "0.95 eV"}, "conduction offset": {"bar": "missed, with a mean error in a change of 0.70 eV, against a bar of 0.35 and 1.42 for predicting no change", "least_change_taken_as_resolved": "0.95 eV"}}}, "known_limit": "Our DFT code often warns that a k-mesh, which is shifted off Γ, lacks the crystal's symmetry. For 107 bulk crystals with that warning, the HSE06 gaps were within 0.1 eV of VASP's. Its effect on the slabs is untested.", "warnings": ["Nothing tests how far the two crystals would react in time, or whether this interface could be grown. Other faces, endings or oxygen contents can give very different values."], "caution": "Some of these results are doubtful; see the notes after them.", "substrate": {"formula": "Mg2Ge", "space_group": "Fm-3m", "lattice_lengths_A": [6.343, 6.343, 6.343], "face": "(110)", "cells_in_the_ending": 1, "outer_planes_before_relaxing": "Mg₂Ge, Mg₂Ge at 2.2 Å", "on_the_relaxed_bare_face": "each element's outermost atom lies at a depth of 0.0 Å for Ge and 0.1 Å for Mg", "hse06_gap_eV": 0.42, "r2scan_rvv10_gap_without_spin_orbit_coupling_eV": 0.39, "spin_orbit_coupling_included": true, "bare_ionisation_energy_eV": 4.14, "bare_electron_affinity_eV": 3.71}, "film": {"formula": "RbO", "space_group": "Immm", "lattice_lengths_A": [4.14, 5.951, 7.025], "face": "(011)", "cells_in_the_ending": 1, "outer_planes_before_relaxing": "Rb, O at 0.5 Å, O at 1.7 Å, Rb at 2.2 Å", "on_the_relaxed_bare_face": "each element's outermost atom lies at a depth of 0.0 Å for Rb and 0.6 Å for O", "note": "The lattice lengths are the unstrained crystal's, and the bare levels the strained film's.", "hse06_gap_eV": 3.5, "r2scan_rvv10_gap_without_spin_orbit_coupling_eV": 2.21, "spin_orbit_coupling_included": true, "bare_ionisation_energy_eV": 2.6, "bare_electron_affinity_eV": -0.9}, "fit": "3 cells of RbO(011) on 2 of Mg₂Ge(110), with [3-11] along [1-1-2], in 56.9 Å² and 108 atoms; the film is strained by +2.1% and −2.6% in the plane and +0.5% along its normal", "values": {"valence_offset_eV": -0.24, "conduction_offset_eV": 2.84, "work_of_separation_J_per_m2": 0.31, "shortest_distance_across_A": 3.53, "interface_dipole_eV": -1.78, "alignment": "straddling (type I), with the lower conduction edge in Mg₂Ge and the higher valence edge in Mg₂Ge"}, "standard_errors": {"valence_offset_eV": 0.2, "conduction_offset_eV": 0.2, "interface_dipole_eV": 0.2}, "definitions": {"valence_offset_eV": "The film's valence edge less the substrate's.", "conduction_offset_eV": "The film's conduction edge less the substrate's.", "work_of_separation_J_per_m2": "The energy to part the interface into two relaxed slabs, with the film still strained.", "shortest_distance_across_A": "The shortest distance between an atom of the substrate and one of the film.", "interface_dipole_eV": "How far joining raises the film's levels against the substrate's, from where a common vacuum level puts them.", "standard_errors": "Rough allowances for tied endings, a field in a slab, charge in r²SCAN's bands or a semimetal's gap on the k-mesh. They aren't statistical, and leave out the method's own error."}, "search": ["the learned potential PET-MAD, with D3's dispersion, relaxed 32 placings, and has a work of separation of 0.45 J/m² for this one", "Mg₂Ge ends, before relaxing and in one cell of its face, in Mg₂Ge, Mg₂Ge at 2.2 Å", "RbO ends, before relaxing and in one cell of its face, in Rb, O at 0.5 Å, O at 1.7 Å, Rb at 2.2 Å"], "other_endings": [], "bonding": "shortest distance across 3.53 Å (Rb–Ge, the film's atom first); contacts within 1.17 times their covalent radii and 0.7 Å of both atoms' shortest: Rb–Ge 3.5 per nm² at 3.53 Å, Rb–Mg 7.0 per nm² at 3.96–4.19 Å", "structure": {"cell_A": [[4.485, 6.342, 0.0], [-4.485, 6.342, 0.0], [0.0, 0.0, 53.76]], "symbols": "Mg Mg Ge Mg Mg Ge Mg Mg Ge Mg Mg Ge Mg Mg Ge Mg Mg Ge Mg Mg Ge Mg Mg Ge Mg Mg Ge Mg Mg Ge Mg Mg Ge Mg Mg Ge Mg Mg Ge Mg Mg Ge Mg Mg Ge Mg Mg Ge Mg Mg Ge Mg Mg Ge Mg Mg Ge Mg Mg Ge Rb O O Rb Rb O O Rb Rb O O Rb Rb O O Rb Rb O O Rb Rb O O Rb Rb O O Rb Rb O O Rb Rb O O Rb Rb O O Rb Rb O O Rb Rb O O Rb", "substrate_atoms": 60, "positions_from_the_learned_potential_A": [[0.0, 4.63, 7.16], [0.0, 1.71, 7.16], [-2.24, 9.51, 7.07], [-2.24, 7.95, 9.31], [2.24, 4.73, 9.31], [0.0, 0.0, 9.28], [0.0, 4.76, 11.58], [-0.0, 1.59, 11.58], [2.24, 3.17, 11.58], [-2.24, 7.93, 13.82], [2.24, 4.76, 13.82], [0.0, 0.0, 13.82], [-0.0, 4.76, 16.07], [-0.0, 1.59, 16.07], [2.24, 3.17, 16.07], [-2.24, 7.93, 18.31], [2.24, 4.76, 18.31], [-0.0, 0.0, 18.31], [-0.0, 4.76, 20.55], [-0.0, 1.59, 20.55], [2.24, 3.17, 20.55], [-2.25, 7.92, 22.78], [2.24, 4.76, 22.78], [-0.0, 12.68, 22.77], [0.01, 4.79, 25.03], [0.01, 1.55, 25.03], [2.24, 3.17, 25.07], [-2.26, 7.82, 27.19], [2.23, 4.87, 27.19], [-0.0, 12.66, 27.32], [0.0, 10.97, 7.16], [0.0, 8.06, 7.16], [-2.24, 3.17, 7.07], [2.24, 7.95, 9.31], [-2.24, 4.73, 9.31], [0.0, 6.34, 9.28], [0.0, 11.1, 11.58], [0.0, 7.93, 11.58], [2.24, 9.51, 11.58], [2.24, 7.93, 13.82], [-2.24, 4.76, 13.82], [-0.0, 6.34, 13.82], [0.0, 11.1, 16.07], [0.0, 7.93, 16.07], [2.24, 9.51, 16.07], [2.24, 7.93, 18.31], [-2.24, 4.76, 18.31], [-0.0, 6.34, 18.31], [0.0, 11.1, 20.55], [0.0, 7.93, 20.55], [2.24, 9.51, 20.55], [2.24, 7.92, 22.78], [-2.24, 4.77, 22.78], [-0.0, 6.34, 22.77], [-0.01, 11.12, 25.03], [-0.01, 7.91, 25.03], [-2.24, 3.17, 25.06], [2.24, 7.81, 27.14], [-2.24, 4.88, 27.14], [-0.0, 6.37, 27.32], [-0.64, 5.3, 46.69], [-3.38, 5.3, 46.11], [0.09, 7.41, 44.99], [-2.63, 7.41, 44.43], [0.09, 7.43, 42.1], [-2.65, 7.41, 41.56], [0.88, 5.33, 40.39], [-1.87, 5.29, 39.86], [0.83, 5.32, 37.53], [-1.91, 5.3, 37.0], [-2.87, 5.33, 35.83], [-1.13, 7.43, 35.27], [-2.86, 5.3, 32.91], [-1.09, 7.45, 32.42], [-2.11, 7.43, 31.34], [-0.35, 5.33, 30.67], [-0.64, 9.53, 46.69], [1.1, 3.18, 46.11], [0.09, 11.63, 44.99], [1.85, 5.29, 44.43], [0.09, 11.66, 42.1], [1.83, 5.3, 41.56], [0.88, 9.56, 40.39], [-1.87, 9.52, 39.86], [0.83, 9.55, 37.53], [-1.91, 9.52, 37.0], [1.62, 3.21, 35.83], [3.36, 5.31, 35.28], [1.61, 3.18, 32.93], [3.4, 5.26, 32.42], [2.37, 5.28, 31.35], [-0.35, 9.53, 30.55], [-0.64, 1.07, 46.69], [1.1, 7.41, 46.11], [0.09, 3.18, 44.99], [1.85, 9.52, 44.43], [0.09, 3.2, 42.1], [1.83, 9.52, 41.56], [-3.61, 7.44, 40.39], [2.62, 7.41, 39.86], [-3.66, 7.43, 37.53], [2.57, 7.41, 37.0], [1.62, 7.44, 35.83], [-1.13, 3.2, 35.27], [1.62, 7.42, 32.92], [-1.13, 3.18, 32.39], [-2.13, 3.18, 31.28], [-0.36, 1.04, 30.67]], "relaxed_positions_A": [[0.0, 4.63, 7.16], [0.0, 1.71, 7.16], [-2.24, 9.51, 7.07], [-2.24, 7.95, 9.31], [2.24, 4.73, 9.31], [0.0, 0.0, 9.28], [0.0, 4.76, 11.58], [0.0, 1.59, 11.58], [2.24, 3.17, 11.58], [-2.24, 7.93, 13.82], [2.24, 4.76, 13.82], [0.0, 0.0, 13.82], [0.0, 4.76, 16.07], [0.0, 1.59, 16.07], [2.24, 3.17, 16.07], [-2.24, 7.93, 18.31], [2.24, 4.76, 18.31], [0.0, 0.0, 18.31], [0.0, 4.76, 20.55], [0.0, 1.59, 20.55], [2.24, 3.17, 20.55], [-2.24, 7.92, 22.8], [2.24, 4.76, 22.8], [-0.0, 12.68, 22.79], [0.01, 4.79, 25.05], [0.01, 1.56, 25.05], [2.24, 3.17, 25.11], [-2.26, 7.8, 27.29], [2.23, 4.88, 27.28], [-0.0, 12.66, 27.31], [0.0, 10.97, 7.16], [0.0, 8.06, 7.16], [-2.24, 3.17, 7.07], [2.24, 7.95, 9.31], [-2.24, 4.73, 9.31], [0.0, 6.34, 9.28], [0.0, 11.1, 11.58], [0.0, 7.93, 11.58], [2.24, 9.51, 11.58], [2.24, 7.93, 13.82], [-2.24, 4.76, 13.82], [0.0, 6.34, 13.82], [0.0, 11.1, 16.07], [0.0, 7.93, 16.07], [2.24, 9.51, 16.07], [2.24, 7.93, 18.31], [-2.24, 4.76, 18.31], [0.0, 6.34, 18.31], [0.0, 11.1, 20.55], [0.0, 7.93, 20.55], [2.24, 9.51, 20.55], [2.24, 7.92, 22.8], [-2.24, 4.76, 22.8], [-0.0, 6.34, 22.79], [-0.01, 11.12, 25.05], [-0.01, 7.91, 25.05], [-2.24, 3.17, 25.07], [2.24, 7.83, 27.22], [-2.24, 4.85, 27.22], [-0.0, 6.36, 27.3], [-0.62, 5.29, 46.65], [-3.36, 5.29, 46.06], [0.11, 7.39, 44.94], [-2.61, 7.39, 44.38], [0.11, 7.42, 42.05], [-2.63, 7.4, 41.52], [0.9, 5.32, 40.35], [-1.85, 5.28, 39.82], [0.85, 5.31, 37.49], [-1.89, 5.28, 36.95], [-2.85, 5.32, 35.78], [-1.1, 7.42, 35.24], [-2.87, 5.31, 32.92], [-1.08, 7.45, 32.33], [-2.15, 7.44, 31.31], [-0.34, 5.33, 30.66], [-0.62, 9.52, 46.65], [1.12, 3.17, 46.06], [0.11, 11.62, 44.94], [1.87, 5.28, 44.38], [0.11, 11.65, 42.05], [1.86, 5.28, 41.52], [0.9, 9.54, 40.35], [-1.85, 9.51, 39.82], [0.85, 9.54, 37.49], [-1.89, 9.51, 36.95], [1.64, 3.2, 35.78], [3.38, 5.3, 35.24], [1.61, 3.19, 32.92], [3.41, 5.27, 32.34], [2.33, 5.28, 31.31], [-0.32, 9.53, 30.57], [-0.62, 1.06, 46.65], [1.12, 7.4, 46.06], [0.11, 3.17, 44.94], [1.87, 9.51, 44.38], [0.11, 3.19, 42.05], [1.86, 9.51, 41.52], [-3.59, 7.43, 40.35], [2.64, 7.4, 39.82], [-3.64, 7.42, 37.49], [2.59, 7.4, 36.95], [1.64, 7.43, 35.78], [-1.1, 3.19, 35.24], [1.61, 7.41, 32.92], [-1.11, 3.19, 32.32], [-2.16, 3.19, 31.28], [-0.34, 1.04, 30.66]], "largest_force_eV_per_A": 0.051}, "notes_on_the_results": {"warnings": ["In r²SCAN's narrower gaps the two crystals' bands overlap, so charge that passes between them may make the offsets too small."]}, "run_times": ["structure search with the learned potential PET-MAD and D3 (108 atoms): 170 s on 16 vCPUs (AMD EPYC).", "r²SCAN+rVV10 potentials and edges of a bulk crystal in our DFT code, 2 runs (3 to 4 atoms): 4 to 5 s each on 16 vCPUs (AMD EPYC).", "HSE06 band edges of a bulk crystal in our DFT code, 2 runs (3 to 4 atoms): 6 to 9 s each on 16 vCPUs (AMD EPYC).", "r²SCAN+rVV10 relaxation of a slab in our DFT code, 3 runs (48 to 108 atoms): 46 to 312 s each on 16 vCPUs (AMD EPYC, Intel Xeon).", "r²SCAN+rVV10 single point of a slab in our DFT code, 3 runs (48 to 108 atoms): 46 to 423 s each on 16 vCPUs (AMD EPYC, Intel Xeon)."]}